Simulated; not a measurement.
{"series": "Competing phases: perovskite BaTiO₃ with 1 M for Ba and 1 Al for Ti in 8 formula units, with its cations in a quasi-random order, stress-free", "what_changes": "M", "about": "These values are gathered from the members' own records, and the series may have further members that aren't given here. A pair of members is compared in the methods that have both. The methods disagree on it if two put it in opposite orders, each by more than any stated margin, and it's otherwise too close to tell if one is within that margin. Signs are counted likewise. A percentage is null where the mean size is within the margin. Agreement between methods doesn't show that they're right.", "quantities": [{"quantity": "its energy over the compounds into which it could split, in meV per formula unit", "methods_and_checks": ["DFT in VASP at 0 K, in small ordered cells, from structures that the learned potential PET-MAD proposed. Each functional has its own relaxations, but for HSE06, which is on the r²SCAN+rVV10 structures. For such cells it has no check against measurements. A doped cell is one arrangement in one shape of cell, either of which can decide the sign of a change."], "members": [{"member": "La", "r²SCAN+rVV10": 88.1, "PBEsol": 75.0, "LDA": 68.2, "HSE06": 92.5}, {"member": "Nd", "r²SCAN+rVV10": 120.1, "PBEsol": 104.8, "LDA": 100.1, "HSE06": 129.7}, {"member": "Y", "r²SCAN+rVV10": 199.6, "PBEsol": 177.8, "LDA": 180.3, "HSE06": 197.0}], "agreement": {"margin": 1.5, "all methods": {"on_each_member's_sign": {"agree": 3, "disagree": 0}, "on_each_pair's_order": {"agree": 3, "disagree": 0}}, "PBEsol against r²SCAN+rVV10": {"on_each_member's_sign": {"agree": 3, "disagree": 0}, "on_each_pair's_order": {"agree": 3, "disagree": 0}, "mean_difference": -16.7, "mean_absolute_difference_as_percent_of_the_mean_size": 12.3, "mean_absolute_difference_in_changes_between_members_as_percent_of_their_mean_size": 7.8}, "LDA against r²SCAN+rVV10": {"on_each_member's_sign": {"agree": 3, "disagree": 0}, "on_each_pair's_order": {"agree": 3, "disagree": 0}, "mean_difference": -19.7, "mean_absolute_difference_as_percent_of_the_mean_size": 14.5, "mean_absolute_difference_in_changes_between_members_as_percent_of_their_mean_size": 0.6}, "HSE06 against r²SCAN+rVV10": {"on_each_member's_sign": {"agree": 3, "disagree": 0}, "on_each_pair's_order": {"agree": 3, "disagree": 0}, "mean_difference": 3.8, "mean_absolute_difference_as_percent_of_the_mean_size": 4.1, "mean_absolute_difference_in_changes_between_members_as_percent_of_their_mean_size": 10.9}}}]}